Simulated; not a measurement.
{"formula": "Ra2SrS3", "space_group": "P-3m1", "property": "Bader charges", "method": {"name": "r²SCAN+rVV10, with Bader's analysis of the density", "program": "our DFT code", "known_error": "In our tests on over 100 crystals, our DFT code's and VASP's mean charges of an element differed by 0.01 e in the median, and by about 0.3 e at most, in perchlorates, where our DFT code's match a calculation with all the electrons."}, "notes": ["A Bader charge is not an oxidation state: in a salt it's usually smaller, and in an alloy it also counts how the atoms share the space.", "Our own script averages the atoms' charges, and gives any maximum of the density on a bond between two like atoms of a non-metal or metalloid to those atoms.", "The values leave out spin–orbit coupling.", "The remaining notes are on the crystal's structure and ground state.", "Nearly all the compounds of Ra from which the hull is built are copies of like elements' compounds, so a missing competing phase is likelier than usual.", "The gap in r²SCAN+rVV10 is typically 20 to 30% too narrow, by our tests."], "values": {"mean_charges_e": {"Ra": 1.48, "Sr": 1.54, "S": -1.5}, "mean_basin_volumes_Å3": {"Ra": 31.6, "Sr": 20.0, "S": 37.7}}, "structure": {"cell": {"a": 4.511, "c": 11.139}, "sites": [["Ra", "2d", "1/3", "2/3", 0.3241], ["Sr", "1a", 0, 0, 0], ["S", "1b", 0, 0, 0.5], ["S", "2d", "1/3", "2/3", 0.8519]], "relaxed_in": "r²SCAN+rVV10", "starting_structure": "a guess, made by putting other elements into another crystal's structure, with its cell estimated from like compounds, by learned potentials and a fit to DFT's volumes"}, "ground_state": {"method": "r²SCAN+rVV10", "program": "our DFT code", "energy_above_hull_meV_per_atom": 26, "magnetic_order": "none"}, "run_times": {"this_property": ["Our DFT code, r²SCAN+rVV10 single point with Bader charges (6 atoms, 243 k-points): 24 s on 4 vCPUs (Intel Xeon)."]}}